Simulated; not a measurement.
{"material": "R-3m RbTbSe₂(0001) on R-3m Bi₂GeTe₄(0001)", "family": "junctions of semiconductors and insulators", "design": {"substrate": "Bi2GeTe4", "film": "RbTbSe2", "fit": 1}, "method": "One abrupt interface between two stoichiometric slabs in vacuum, at 0 K, with the film strained to the substrate. Indices are on the axes of each space group's standard setting. Each crystal was relaxed beforehand in r²SCAN+rVV10 in VASP. The learned potential PET-MAD ranked its faces and endings, and with D3 chose the arrangement, and but for magnetic metals and some other magnets set the film's thinning and inner displacements and each slab's far face, which DFT holds as they are. r²SCAN+rVV10 in our DFT code (PAW, 480 eV, dipole correction) relaxed up to 6 Å on each side of the interface, and the same atoms of each slab alone, for up to three pairs of endings. The values are those of the pair with the highest work of separation less the cost of its two cuts, which is the potential's less what the bare slabs gain in DFT. Band edges are those of the unstrained bulk crystals in HSE06, plus any spin–orbit shift, lined up by the atoms' potentials in each slab's middle, and followed to the interface along any field there. The spin–orbit shifts of Bi₂GeTe₄ are HSE06's own, on that build. They're how far the whole zone's edges move, against the mean potential, when the coupling is turned on. The spin–orbit shifts of RbTbSe₂ are from r²SCAN in VASP.", "check_against_measurements": {"summary": "The valence offsets were compared with published measurements on 103 pairs, whatever face was measured, and the conduction offsets on 40, many of them derived from measured gaps. They were 0.91 and 0.93 eV off (root mean square). Half of the valence offsets were within 0.38 eV, but 19 missed by over 1 eV, and the worst by 3.9 eV. Sorted afterwards, those with a face that is said to be made neutral by a partly filled plane, or with a warning of a field, did no better than predicting no change, and those with a gap of over 6 eV were about 1.2 eV off. The work and the dipole are unchecked. About a fifth of the library was added after this comparison: most of its magnets, ordered alloys and semimetals, every crystal of over 24 atoms, and those with Pr, Nd or a noble gas.", "properties": {"valence offset": {"bar": "missed, with a mean error in a change of 0.92 eV, against a bar of 0.35 and 1.76 for predicting no change", "least_change_taken_as_resolved": "0.95 eV"}, "conduction offset": {"bar": "missed, with a mean error in a change of 0.70 eV, against a bar of 0.35 and 1.42 for predicting no change", "least_change_taken_as_resolved": "0.95 eV"}}}, "known_limit": "Where our DFT code holds a lanthanide's 4f shell in the core, it uses pslibrary's PAW files with an added f projector. That projector was set by agreement with VASP, so a repeat in VASP isn't wholly independent. Our DFT code often warns that a k-mesh, which is shifted off Γ, lacks the crystal's symmetry. For 107 bulk crystals with that warning, the HSE06 gaps were within 0.1 eV of VASP's. Its effect on the slabs is untested.", "warnings": ["The 4f electrons of Tb are held in the core, as for a trivalent atom, by pslibrary's PAW files with an added f projector that was set by agreement with VASP.", "Nothing tests how far the two crystals would react in time, or whether this interface could be grown. Other faces, endings or oxygen contents can give very different values."], "caution": "Some of these results are doubtful; see the notes after them.", "substrate": {"formula": "Bi2GeTe4", "space_group": "R-3m", "lattice_lengths_A": [4.333, 4.333, 42.277], "face": "(0001)", "cells_in_the_ending": 1, "outer_planes_before_relaxing": "Te, Bi at 1.7 Å", "on_the_relaxed_bare_face": "each element's outermost atom lies at a depth of 0.0 Å for Te, 1.7 Å for Bi and 5.5 Å for Ge", "hse06_gap_eV": 0.11, "r2scan_rvv10_gap_without_spin_orbit_coupling_eV": 0.88, "spin_orbit_coupling_included": true, "bare_ionisation_energy_eV": 5.15, "bare_electron_affinity_eV": 5.04}, "film": {"formula": "RbTbSe2", "space_group": "R-3m", "lattice_lengths_A": [4.215, 4.215, 23.7], "face": "(0001)", "cells_in_the_ending": 2, "outer_planes_before_relaxing": "Rb, Se₂ at 2.4 Å", "on_the_relaxed_bare_face": "each element's outermost atom lies at a depth of 0.0 Å for Rb, 2.0 Å for Se and 3.5 Å for Tb", "note": "The lattice lengths are the unstrained crystal's, and the bare levels the strained film's.", "hse06_gap_eV": 2.54, "r2scan_rvv10_gap_without_spin_orbit_coupling_eV": 2.22, "spin_orbit_coupling_included": true, "bare_ionisation_energy_eV": 2.17, "bare_electron_affinity_eV": -0.37}, "fit": "2 cells of RbTbSe₂(0001) on 2 of Bi₂GeTe₄(0001), with [11-20] along [1-210], in 32.5 Å² and 52 atoms; the film is strained by +2.8% and +2.8% in the plane and −1.9% along its normal", "values": {"valence_offset_eV": null, "conduction_offset_eV": null, "work_of_separation_J_per_m2": 0.24, "shortest_distance_across_A": 3.83, "interface_dipole_eV": null, "alignment": null}, "standard_errors": {"valence_offset_eV": null, "conduction_offset_eV": null, "interface_dipole_eV": null}, "definitions": {"valence_offset_eV": "The film's valence edge less the substrate's.", "conduction_offset_eV": "The film's conduction edge less the substrate's.", "work_of_separation_J_per_m2": "The energy to part the interface into two relaxed slabs, with the film still strained.", "shortest_distance_across_A": "The shortest distance between an atom of the substrate and one of the film.", "interface_dipole_eV": "How far joining raises the film's levels against the substrate's, from where a common vacuum level puts them.", "standard_errors": "Rough allowances for tied endings, a field in a slab, charge in r²SCAN's bands or a semimetal's gap on the k-mesh. They aren't statistical, and leave out the method's own error."}, "search": ["the learned potential PET-MAD, with D3's dispersion, relaxed 32 placings, and has a work of separation of 0.48 J/m² for this one", "Bi₂GeTe₄ ends, before relaxing and in one cell of its face, in Te, Bi at 1.7 Å", "RbTbSe₂(0001) is made neutral by a partly filled outer plane, and ends, before relaxing and in 2 cells of its face, in Rb, Se₂ at 2.4 Å", "the potential has no spin, and was given Y in place of Tb"], "other_endings": [], "bonding": "shortest distance across 3.83 Å (Rb–Te, the film's atom first); contacts within 1.17 times their covalent radii and 0.7 Å of both atoms' shortest: Rb–Te 9.2 per nm² at 3.83–3.89 Å", "structure": {"cell_A": [[4.333, 0.0, 0.0], [0.0, 7.504, 0.0], [0.0, 0.0, 64.0]], "symbols": "Te Bi Te Ge Te Bi Te Te Bi Te Ge Te Bi Te Te Bi Te Ge Te Bi Te Te Bi Te Ge Te Bi Te Rb Se Se Tb Tb Se Se Rb Rb Se Se Tb Tb Se Se Rb Rb Se Se Tb Tb Se Se Rb", "substrate_atoms": 28, "positions_from_the_learned_potential_A": [[2.17, 1.25, 6.69], [2.17, 3.75, 8.43], [0.0, 2.5, 10.54], [2.17, 1.25, 12.18], [2.17, 3.75, 13.83], [0.0, 2.5, 15.92], [2.17, 1.25, 17.66], [2.17, 3.75, 20.79], [-0.0, 2.5, 22.53], [2.17, 1.25, 24.62], [0.0, 0.0, 26.27], [0.0, 2.5, 27.94], [2.17, 1.23, 30.02], [0.0, 0.01, 31.79], [0.0, 5.0, 6.69], [0.01, 0.0, 8.43], [2.17, 6.26, 10.54], [-0.0, 5.0, 12.18], [-0.0, 7.5, 13.83], [2.17, 6.25, 15.92], [0.0, 5.0, 17.66], [4.33, 7.5, 20.79], [2.17, 6.25, 22.53], [-0.0, 5.0, 24.62], [2.17, 3.75, 26.27], [2.16, 6.26, 27.94], [4.33, 5.03, 30.0], [2.16, 3.75, 31.75], [4.3, 4.9, 57.31], [4.3, 2.43, 55.23], [2.13, 6.18, 55.25], [4.29, 7.46, 53.76], [2.13, 3.65, 53.73], [4.29, 4.93, 52.23], [2.13, 1.18, 52.23], [2.13, 6.18, 49.87], [4.3, 2.43, 49.87], [2.13, 3.68, 47.52], [4.3, 7.43, 47.52], [2.13, 1.18, 46.0], [4.3, 4.93, 46.0], [2.13, 6.18, 44.48], [4.29, 2.43, 44.48], [4.3, 7.43, 42.12], [2.13, 3.68, 42.12], [4.3, 4.91, 39.86], [2.13, 1.19, 39.85], [4.31, 2.4, 38.25], [2.13, 6.2, 38.31], [4.3, 7.42, 36.85], [2.14, 3.69, 36.83], [4.32, 4.92, 34.58]], "relaxed_positions_A": [[2.17, 1.25, 6.69], [2.17, 3.75, 8.43], [0.0, 2.5, 10.54], [2.17, 1.25, 12.18], [2.17, 3.75, 13.83], [0.0, 2.5, 15.92], [2.17, 1.25, 17.66], [2.17, 3.75, 20.79], [0.0, 2.5, 22.53], [2.17, 1.25, 24.62], [0.0, 0.0, 26.27], [-0.0, 2.5, 27.94], [2.17, 1.24, 30.0], [-0.0, 0.01, 31.77], [0.0, 5.0, 6.69], [0.01, 0.0, 8.43], [2.17, 6.26, 10.54], [0.0, 5.0, 12.18], [0.0, 7.5, 13.83], [2.17, 6.25, 15.92], [0.0, 5.0, 17.66], [4.33, 7.5, 20.79], [2.17, 6.25, 22.53], [0.0, 5.0, 24.62], [2.17, 3.75, 26.27], [2.16, 6.26, 27.94], [4.33, 5.04, 30.0], [2.16, 3.75, 31.74], [4.31, 4.9, 57.33], [4.31, 2.42, 55.26], [2.14, 6.17, 55.28], [4.3, 7.45, 53.78], [2.14, 3.64, 53.75], [4.3, 4.92, 52.25], [2.14, 1.17, 52.25], [2.14, 6.17, 49.9], [4.31, 2.42, 49.9], [2.14, 3.67, 47.54], [4.31, 7.42, 47.54], [2.14, 1.17, 46.02], [4.31, 4.92, 46.02], [2.14, 6.17, 44.5], [4.3, 2.42, 44.5], [4.31, 7.43, 42.15], [2.14, 3.67, 42.15], [4.31, 4.91, 39.81], [2.14, 1.18, 39.81], [4.31, 2.39, 38.26], [2.14, 6.2, 38.3], [4.31, 7.42, 36.81], [2.14, 3.68, 36.8], [4.31, 4.92, 34.68]], "largest_force_eV_per_A": 0.011}, "notes_on_the_results": {"warnings": ["Spin–orbit coupling may close or invert Bi₂GeTe₄'s gap, so its edges may be out by a few tenths of an eV.", "In the slab of RbTbSe₂, the elements' potentials have shifted from the bulk's by amounts that differ by 0.32 eV, and their mean places its edges.", "RbTbSe₂'s bare levels, and so the dipole, are those of its partly filled plane, and may be far from a real surface's. So may the line-up, where the crystals hardly bond.", "The comparison with measurements had no search of the whole zone, and took every spin–orbit shift from r²SCAN, so it doesn't test how the edges of Bi₂GeTe₄ are found here."], "why_null": "Values of valence_offset_eV, conduction_offset_eV, interface_dipole_eV and alignment that aren't known to be sound are left out."}, "run_times": ["structure search with the learned potential PET-MAD and D3 (52 atoms): 86 s on 16 vCPUs (AMD EPYC).", "r²SCAN+rVV10 potentials and edges of a bulk crystal in our DFT code, 2 runs (4 to 7 atoms): 6 to 7 s each on 16 vCPUs (AMD EPYC).", "HSE06 band edges of a bulk crystal in our DFT code (7 atoms): 14 s on 16 vCPUs (AMD EPYC).", "HSE06 band edges of a bulk crystal in our DFT code (4 atoms): 34 s on 16 vCPUs (AMD EPYC).", "r²SCAN+rVV10 relaxation of a slab in our DFT code, 3 runs (24 to 52 atoms): 35 to 545 s each on 16 vCPUs (Intel Xeon).", "r²SCAN+rVV10 single point of a slab in our DFT code, 3 runs (24 to 52 atoms): 22 to 392 s each on 16 vCPUs (AMD EPYC, Intel Xeon).", "HSE06 band edges of Bi₂GeTe₄, at listed points and over the zone, in our DFT code (7 atoms): 21 s on 16 vCPUs (Intel Xeon).", "HSE06 band edges of Bi₂GeTe₄ over the zone, without and with spin–orbit coupling, each started from r²SCAN, in our DFT code (7 atoms): 93 s on 16 vCPUs (Intel Xeon).", "HSE06 band edges of RbTbSe₂, at listed points and over the zone, in our DFT code (4 atoms): 9 s on 16 vCPUs (AMD EPYC)."]}